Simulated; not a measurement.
{"material": "R-3c LaAlO₃(11-20) on Fm-3m Li₂Se(110)", "family": "junctions of semiconductors and insulators", "design": {"substrate": "Li2Se", "film": "LaAlO3", "fit": 1}, "method": "One abrupt interface between two stoichiometric slabs in vacuum, at 0 K, with the film strained to the substrate. Indices are on the axes of each space group's standard setting. Each crystal was relaxed beforehand in r²SCAN+rVV10 in VASP. The learned potential PET-MAD ranked its faces and endings, and with D3 chose the arrangement, and but for magnetic metals and some other magnets set the film's thinning and inner displacements and each slab's far face, which DFT holds as they are. r²SCAN+rVV10 in our DFT code (PAW, 480 eV, dipole correction) relaxed up to 6 Å on each side of the interface, and the same atoms of each slab alone, for up to three pairs of endings. The values are those of the pair with the highest work of separation less the cost of its two cuts, which is the potential's less what the bare slabs gain in DFT. Band edges are those of the unstrained bulk crystals in HSE06, plus any spin–orbit shift from r²SCAN in VASP, lined up by the atoms' potentials in each slab's middle, and followed to the interface along any field there.", "check_against_measurements": {"summary": "The valence offsets were compared with published measurements on 103 pairs, whatever face was measured, and the conduction offsets on 40, many of them derived from measured gaps. They were 0.91 and 0.93 eV off (root mean square). Half of the valence offsets were within 0.38 eV, but 19 missed by over 1 eV, and the worst by 3.9 eV. Sorted afterwards, those with a face that is said to be made neutral by a partly filled plane, or with a warning of a field, did no better than predicting no change, and those with a gap of over 6 eV were about 1.2 eV off. The work and the dipole are unchecked. About a fifth of the library was added after this comparison: most of its magnets, ordered alloys and semimetals, every crystal of over 24 atoms, and those with Pr, Nd or a noble gas.", "properties": {"valence offset": {"bar": "missed, with a mean error in a change of 0.92 eV, against a bar of 0.35 and 1.76 for predicting no change", "least_change_taken_as_resolved": "0.95 eV"}, "conduction offset": {"bar": "missed, with a mean error in a change of 0.70 eV, against a bar of 0.35 and 1.42 for predicting no change", "least_change_taken_as_resolved": "0.95 eV"}}}, "known_limit": "Our DFT code often warns that a k-mesh, which is shifted off Γ, lacks the crystal's symmetry. For 107 bulk crystals with that warning, the HSE06 gaps were within 0.1 eV of VASP's. Its effect on the slabs is untested.", "warnings": ["Nothing tests how far the two crystals would react in time, or whether this interface could be grown. Other faces, endings or oxygen contents can give very different values."], "caution": "Some of these results are doubtful; see the notes after them.", "substrate": {"formula": "Li2Se", "space_group": "Fm-3m", "lattice_lengths_A": [5.954, 5.954, 5.954], "face": "(110)", "cells_in_the_ending": 1, "outer_planes_before_relaxing": "Li₂Se, Li₂Se at 2.1 Å", "on_the_relaxed_bare_face": "each element's outermost atom lies at a depth of 0.0 Å for Se and 0.1 Å for Li", "hse06_gap_eV": 3.68, "r2scan_rvv10_gap_without_spin_orbit_coupling_eV": 3.4, "spin_orbit_coupling_included": true, "bare_ionisation_energy_eV": 5.78, "bare_electron_affinity_eV": 2.1}, "film": {"formula": "LaAlO3", "space_group": "R-3c", "lattice_lengths_A": [5.35, 5.35, 13.066], "face": "(11-20)", "cells_in_the_ending": 1, "outer_planes_before_relaxing": "O₂, La₂Al₂O at 1.2 Å, O at 1.4 Å, O₄ at 2.6 Å (the cut goes through a plane of O₄, and leaves it partly filled, with O₂)", "on_the_relaxed_bare_face": "each element's outermost atom lies at a depth of 0.0 Å for O, 0.9 Å for La and 1.1 Å for Al", "note": "The lattice lengths are the unstrained crystal's, and the bare levels the strained film's.", "hse06_gap_eV": 5.24, "r2scan_rvv10_gap_without_spin_orbit_coupling_eV": 4.34, "spin_orbit_coupling_included": true, "bare_ionisation_energy_eV": 7.72, "bare_electron_affinity_eV": 2.48}, "fit": "2 cells of LaAlO₃(11-20) on 3 of Li₂Se(110), with [2-201] along [1-1-2], in 75.2 Å² and 221 atoms; the film is strained by −3.3% and −3.6% in the plane and +2.0% along its normal", "values": {"valence_offset_eV": -2.08, "conduction_offset_eV": -0.51, "work_of_separation_J_per_m2": 1.17, "shortest_distance_across_A": 1.82, "interface_dipole_eV": -0.14, "alignment": "staggered (type II), with the lower conduction edge in LaAlO₃ and the higher valence edge in Li₂Se"}, "standard_errors": {"valence_offset_eV": 0.01, "conduction_offset_eV": 0.01, "interface_dipole_eV": 0.01}, "definitions": {"valence_offset_eV": "The film's valence edge less the substrate's.", "conduction_offset_eV": "The film's conduction edge less the substrate's.", "work_of_separation_J_per_m2": "The energy to part the interface into two relaxed slabs, with the film still strained.", "shortest_distance_across_A": "The shortest distance between an atom of the substrate and one of the film.", "interface_dipole_eV": "How far joining raises the film's levels against the substrate's, from where a common vacuum level puts them.", "standard_errors": "Rough allowances for tied endings, a field in a slab, charge in r²SCAN's bands or a semimetal's gap on the k-mesh. They aren't statistical, and leave out the method's own error."}, "search": ["the learned potential PET-MAD, with D3's dispersion, relaxed 48 placings of 3 pairs of endings, and has a work of separation of 1.30 J/m² for this one", "Li₂Se ends, before relaxing and in one cell of its face, in Li₂Se, Li₂Se at 2.1 Å", "LaAlO₃ ends, before relaxing and in one cell of its face, in O₂, La₂Al₂O at 1.2 Å, O at 1.4 Å, O₄ at 2.6 Å (the cut goes through a plane of O₄, and leaves it partly filled, with O₂)"], "other_endings": ["in the same DFT with LaAlO₃ ending in O₂, La₂Al₂O at 1.4 Å, O at 1.6 Å, O₄ at 2.8 Å (the cut goes through a plane of O₄, and leaves it partly filled, with O₂), which ranks 0.03 J/m² behind: valence offset −2.10 eV, conduction offset −0.53 eV, dipole −0.12 eV and work of separation 1.17 J/m², with a bare ionisation energy of 7.76 eV for LaAlO₃ and O–Li nearest across (its joined cell's furthest atom, of O, moved 0.55 Å)", "in the same DFT with LaAlO₃ ending in O₂, La₂Al₂O at 1.4 Å, O at 1.6 Å, O₄ at 2.8 Å (the cut goes through a plane of O₄, and leaves it partly filled, with O₂), which ranks 0.44 J/m² behind: valence offset −1.94 eV, conduction offset −0.38 eV, dipole −0.10 eV and work of separation 0.82 J/m², with a bare ionisation energy of 7.63 eV for LaAlO₃ and O–Li nearest across (its joined cell's furthest atom, of Se, moved 0.72 Å)", "another pair of endings ties with the first, in this ranking or in the potential's alone, so its values could have come first"], "bonding": "shortest distance across 1.82 Å (O–Li, the film's atom first); contacts within 1.17 times their covalent radii and 0.7 Å of both atoms' shortest: O–Li 8.0 per nm² at 1.82–2.13 Å, La–Se 6.6 per nm² at 3.02–3.57 Å", "structure": {"cell_A": [[4.21, 5.954, 0.0], [-8.42, 5.954, 0.0], [0.0, 0.0, 50.4]], "symbols": "Li Li Se Li Li Se Li Li Se Li Li Se Li Li Se Li Li Se Li Li Se Li Li Se Li Li Se Li Li Se Li Li Se Li Li Se Li Li Se Li Li Se Li Li Se Li Li Se Li Li Se Li Li Se Li Li Se Li Li Se Li Li Se Li Li Se Li Li Se Li Li Se Li Li Se Li Li Se Li Li Se O O O La La Al Al O O O O O O La La Al Al O O O O O O La La Al Al O O O O O O La La Al Al O O O O O O La La Al Al O O O O O O La La Al Al O O O O O O La La Al Al O O O O O O La La Al Al O O O O O O La La Al Al O O O O O O La La Al Al O O O O O O La La Al Al O O O O O O La La Al Al O O O O O O La La Al Al O O O O O O La La Al Al O O O", "substrate_atoms": 81, "positions_from_the_learned_potential_A": [[-2.1, 7.28, 6.82], [-6.31, 4.63, 6.81], [-4.21, 5.95, 6.72], [-4.21, 10.44, 8.8], [-4.21, 7.42, 8.8], [-2.1, 8.93, 8.76], [-2.1, 7.44, 10.9], [-6.31, 4.47, 10.9], [-4.21, 5.95, 10.91], [-4.21, 10.42, 12.99], [-4.21, 7.44, 12.99], [-2.1, 8.93, 12.99], [-2.1, 7.44, 15.09], [-2.1, 10.42, 15.09], [-4.21, 5.95, 15.09], [-4.21, 10.42, 17.2], [-4.21, 7.44, 17.2], [-2.1, 8.93, 17.2], [-2.11, 7.43, 19.3], [-2.11, 10.42, 19.29], [-4.22, 5.95, 19.31], [-4.22, 10.36, 21.24], [-4.24, 7.41, 21.4], [-2.14, 8.9, 21.36], [-2.21, 7.44, 23.36], [-2.24, 10.27, 23.8], [-4.2, 5.7, 23.61], [-6.31, 7.28, 6.82], [2.11, 4.63, 6.81], [-8.42, 5.95, 6.72], [0.0, 4.49, 8.8], [-0.0, 1.46, 8.8], [-6.31, 8.93, 8.76], [-6.31, 7.44, 10.9], [2.11, 4.47, 10.9], [-8.42, 5.95, 10.91], [0.0, 4.47, 12.99], [-0.0, 1.49, 12.99], [2.1, 2.98, 12.99], [-6.32, 7.44, 15.09], [2.1, 4.47, 15.09], [0.0, 0.0, 15.09], [0.0, 4.47, 17.2], [-0.0, 1.49, 17.2], [2.1, 2.98, 17.2], [-6.32, 7.44, 19.3], [2.1, 4.47, 19.3], [4.21, 5.95, 19.22], [0.03, 4.5, 21.4], [-0.0, 1.56, 21.24], [2.1, 2.98, 21.44], [-6.34, 7.15, 23.39], [2.11, 4.77, 23.39], [-0.01, 0.01, 23.07], [2.11, 7.28, 6.82], [-2.1, 4.63, 6.81], [0.0, 5.95, 6.72], [-4.21, 4.49, 8.8], [-0.0, 7.42, 8.8], [-2.1, 2.98, 8.76], [2.11, 7.44, 10.9], [-2.1, 4.47, 10.9], [0.0, 5.95, 10.91], [-4.21, 4.47, 12.99], [0.0, 7.44, 12.99], [-2.1, 2.98, 12.99], [-2.1, 1.49, 15.09], [-2.1, 4.47, 15.09], [-0.0, 5.95, 15.09], [-4.21, 4.47, 17.2], [0.0, 7.44, 17.2], [-2.1, 2.98, 17.2], [2.1, 7.44, 19.28], [-2.11, 4.48, 19.3], [0.01, 5.96, 19.31], [-4.25, 4.41, 21.42], [0.03, 7.51, 21.42], [-2.08, 3.01, 21.36], [-1.99, 1.68, 23.81], [-2.01, 4.47, 23.35], [-0.02, 6.2, 23.61], [0.25, 2.0, 43.68], [-4.48, 9.9, 43.68], [-4.22, 7.44, 42.83], [2.09, 2.98, 42.73], [4.2, 5.95, 42.63], [-3.35, 9.03, 42.54], [-5.1, 5.86, 42.54], [-2.12, 10.42, 42.63], [-6.34, 6.79, 41.43], [2.11, 5.12, 41.43], [-4.18, 9.55, 41.04], [-0.06, 2.35, 41.04], [4.2, 5.95, 40.01], [-2.12, 10.42, 39.88], [-4.22, 7.44, 39.83], [1.04, 1.48, 39.88], [3.14, 4.47, 39.88], [2.09, 2.98, 39.74], [2.09, 5.32, 38.59], [-6.32, 6.58, 38.59], [-0.01, 2.11, 38.42], [-4.23, 9.8, 38.42], [-4.22, 7.44, 37.32], [2.09, 2.97, 37.17], [4.2, 5.95, 37.13], [-3.17, 8.93, 37.15], [-5.27, 5.95, 37.15], [-2.12, 10.42, 36.98], [-6.29, 6.8, 35.82], [2.06, 5.1, 35.82], [-4.26, 9.57, 35.75], [0.02, 2.33, 35.75], [4.2, 5.95, 34.59], [-2.12, 10.42, 34.44], [-4.22, 7.44, 34.4], [1.04, 1.49, 34.42], [3.15, 4.46, 34.42], [2.09, 2.97, 34.25], [2.13, 5.31, 33.09], [-6.36, 6.59, 33.09], [-0.05, 2.13, 33.02], [-4.19, 9.78, 33.02], [-4.22, 7.44, 31.86], [2.09, 2.97, 31.71], [4.2, 5.95, 31.67], [-3.17, 8.93, 31.69], [-5.27, 5.95, 31.69], [-2.12, 10.42, 31.52], [-6.31, 6.81, 30.41], [2.08, 5.09, 30.42], [-4.22, 9.56, 30.27], [-0.01, 2.34, 30.27], [4.2, 5.95, 29.17], [-6.32, 4.47, 29.02], [-4.21, 7.45, 28.97], [-7.38, 7.42, 28.99], [3.15, 4.49, 28.99], [2.1, 2.97, 28.88], [2.05, 5.36, 27.79], [-6.28, 6.53, 27.79], [-0.02, 2.08, 27.49], [-4.2, 9.82, 27.49], [-4.2, 7.48, 26.42], [2.1, 2.97, 26.43], [4.2, 5.95, 26.07], [1.15, 5.85, 26.22], [-5.38, 6.05, 26.22], [2.18, 7.38, 25.89], [-6.52, 7.08, 25.22], [2.3, 4.82, 25.22], [-3.96, 4.98, 43.68], [-0.27, 6.92, 43.68], [-0.01, 4.46, 42.83], [-2.12, 5.95, 42.73], [-0.01, 8.93, 42.63], [0.86, 6.05, 42.54], [-0.89, 2.88, 42.54], [2.09, 7.44, 42.63], [-2.13, 3.82, 41.43], [-2.1, 8.09, 41.43], [0.03, 6.57, 41.04], [-4.27, 5.33, 41.04], [-0.01, 8.93, 40.01], [2.09, 7.44, 39.88], [-0.01, 4.46, 39.83], [-3.17, 4.46, 39.88], [-1.07, 7.44, 39.88], [-2.12, 5.95, 39.74], [-2.12, 8.3, 38.59], [-2.11, 3.61, 38.59], [-4.22, 5.08, 38.42], [-0.02, 6.82, 38.42], [-0.01, 4.46, 37.32], [-2.12, 5.95, 37.17], [-0.01, 8.93, 37.13], [1.04, 5.95, 37.15], [-1.06, 2.97, 37.15], [2.09, 7.44, 36.98], [-2.08, 3.83, 35.82], [-2.15, 8.08, 35.82], [-0.05, 6.59, 35.75], [-4.19, 5.31, 35.75], [-0.01, 8.93, 34.59], [2.09, 7.44, 34.44], [-0.01, 4.46, 34.4], [-3.17, 4.46, 34.42], [-1.06, 7.44, 34.42], [-2.12, 5.95, 34.25], [-2.08, 8.29, 33.09], [-2.15, 3.61, 33.09], [-4.26, 5.1, 33.02], [0.02, 6.8, 33.02], [-0.01, 4.46, 31.86], [-2.12, 5.95, 31.71], [-0.01, 8.93, 31.67], [1.04, 5.95, 31.69], [-1.06, 2.97, 31.69], [2.09, 7.44, 31.52], [-2.1, 3.86, 30.38], [-2.13, 8.04, 30.39], [-0.03, 6.56, 30.22], [-4.2, 5.34, 30.23], [-0.01, 8.93, 29.17], [2.09, 7.43, 29.02], [-0.02, 4.46, 28.97], [-3.18, 4.45, 28.91], [-1.05, 7.45, 28.91], [-2.11, 5.95, 28.7], [-2.07, 8.38, 27.74], [-2.16, 3.53, 27.73], [-4.22, 5.02, 27.31], [-0.01, 6.88, 27.31], [-0.03, 4.42, 26.42], [-2.11, 5.95, 26.12], [-0.01, 8.93, 25.92], [-3.04, 8.89, 26.34], [-1.19, 3.01, 26.35], [-2.19, 10.47, 25.88], [-2.15, 3.76, 25.02], [-2.07, 8.13, 25.03]], "relaxed_positions_A": [[-2.1, 7.28, 6.82], [-6.31, 4.63, 6.81], [-4.21, 5.95, 6.72], [-4.21, 10.44, 8.8], [-4.21, 7.42, 8.8], [-2.1, 8.93, 8.76], [-2.1, 7.44, 10.9], [-6.31, 4.47, 10.9], [-4.21, 5.95, 10.91], [-4.21, 10.42, 12.99], [-4.21, 7.44, 12.99], [-2.1, 8.93, 12.99], [-2.1, 7.44, 15.09], [-2.1, 10.42, 15.09], [-4.21, 5.95, 15.09], [-4.21, 10.42, 17.2], [-4.21, 7.44, 17.2], [-2.1, 8.93, 17.2], [-2.11, 7.43, 19.31], [-2.11, 10.42, 19.29], [-4.22, 5.94, 19.33], [-4.22, 10.37, 21.26], [-4.25, 7.42, 21.41], [-2.14, 8.91, 21.38], [-2.21, 7.44, 23.37], [-2.25, 10.28, 23.79], [-4.2, 5.7, 23.62], [-6.31, 7.28, 6.82], [2.11, 4.63, 6.81], [-8.42, 5.95, 6.72], [0.0, 4.49, 8.8], [-0.0, 1.46, 8.8], [-6.31, 8.93, 8.76], [-6.31, 7.44, 10.9], [2.11, 4.47, 10.9], [-8.42, 5.95, 10.91], [0.0, 4.47, 12.99], [0.0, 1.49, 12.99], [2.1, 2.98, 12.99], [-6.32, 7.44, 15.09], [2.1, 4.47, 15.09], [0.0, 0.0, 15.09], [0.0, 4.47, 17.2], [0.0, 1.49, 17.2], [2.1, 2.98, 17.2], [-6.31, 7.44, 19.3], [2.1, 4.47, 19.3], [4.21, 5.95, 19.22], [0.03, 4.49, 21.41], [-0.0, 1.54, 21.25], [2.1, 2.98, 21.46], [-6.33, 7.16, 23.41], [2.11, 4.76, 23.41], [-0.01, 0.0, 23.1], [2.11, 7.28, 6.82], [-2.1, 4.63, 6.81], [0.0, 5.95, 6.72], [-4.21, 4.49, 8.8], [-0.0, 7.42, 8.8], [-2.1, 2.98, 8.76], [2.11, 7.44, 10.9], [-2.1, 4.47, 10.9], [0.0, 5.95, 10.91], [-4.21, 4.47, 12.99], [0.0, 7.44, 12.99], [-2.1, 2.98, 12.99], [-2.1, 1.49, 15.09], [-2.1, 4.47, 15.09], [0.0, 5.95, 15.09], [-4.21, 4.47, 17.2], [0.0, 7.44, 17.2], [-2.1, 2.98, 17.2], [2.11, 7.44, 19.29], [-2.1, 4.48, 19.31], [0.01, 5.97, 19.33], [-4.25, 4.41, 21.43], [0.03, 7.5, 21.43], [-2.07, 3.0, 21.38], [-1.97, 1.65, 23.8], [-2.01, 4.46, 23.37], [-0.02, 6.2, 23.62], [0.25, 2.0, 43.73], [-4.48, 9.9, 43.73], [-4.22, 7.44, 42.88], [2.1, 2.98, 42.78], [4.2, 5.95, 42.68], [-3.34, 9.03, 42.59], [-5.1, 5.86, 42.59], [-2.12, 10.42, 42.68], [-6.34, 6.79, 41.48], [2.11, 5.11, 41.48], [-4.18, 9.55, 41.09], [-0.06, 2.35, 41.09], [4.2, 5.95, 40.06], [-2.11, 10.42, 39.93], [-4.22, 7.44, 39.88], [1.04, 1.48, 39.93], [3.15, 4.47, 39.93], [2.09, 2.98, 39.79], [2.09, 5.32, 38.64], [-6.32, 6.58, 38.64], [-0.0, 2.1, 38.47], [-4.23, 9.8, 38.47], [-4.22, 7.44, 37.36], [2.1, 2.97, 37.22], [4.2, 5.95, 37.18], [-3.17, 8.93, 37.2], [-5.27, 5.95, 37.2], [-2.11, 10.42, 37.03], [-6.29, 6.8, 35.87], [2.06, 5.1, 35.87], [-4.26, 9.57, 35.8], [0.03, 2.33, 35.8], [4.2, 5.95, 34.64], [-2.11, 10.42, 34.49], [-4.22, 7.44, 34.45], [1.04, 1.48, 34.47], [3.15, 4.46, 34.47], [2.1, 2.97, 34.3], [2.13, 5.31, 33.14], [-6.36, 6.59, 33.14], [-0.05, 2.13, 33.07], [-4.18, 9.78, 33.07], [-4.22, 7.44, 31.91], [2.1, 2.97, 31.76], [4.2, 5.95, 31.72], [-3.17, 8.93, 31.74], [-5.27, 5.95, 31.74], [-2.11, 10.42, 31.57], [-6.31, 6.82, 30.46], [2.09, 5.08, 30.46], [-4.22, 9.55, 30.31], [-0.0, 2.35, 30.31], [4.2, 5.95, 29.21], [-6.31, 4.47, 29.05], [-4.2, 7.44, 29.0], [-7.37, 7.42, 29.03], [3.15, 4.48, 29.03], [2.1, 2.97, 28.9], [2.05, 5.37, 27.82], [-6.28, 6.53, 27.82], [-0.03, 2.08, 27.51], [-4.2, 9.82, 27.51], [-4.2, 7.48, 26.45], [2.1, 2.97, 26.44], [4.2, 5.95, 26.12], [1.16, 5.85, 26.25], [-5.38, 6.05, 26.25], [2.17, 7.39, 25.92], [-6.53, 7.07, 25.24], [2.3, 4.83, 25.24], [-3.96, 4.98, 43.73], [-0.27, 6.92, 43.73], [-0.01, 4.46, 42.88], [-2.11, 5.95, 42.78], [-0.01, 8.93, 42.68], [0.87, 6.05, 42.59], [-0.89, 2.88, 42.59], [2.09, 7.44, 42.68], [-2.13, 3.82, 41.48], [-2.1, 8.09, 41.48], [0.04, 6.57, 41.09], [-4.27, 5.33, 41.09], [-0.01, 8.93, 40.06], [2.1, 7.44, 39.93], [-0.01, 4.46, 39.88], [-3.17, 4.46, 39.93], [-1.06, 7.44, 39.93], [-2.12, 5.95, 39.79], [-2.12, 8.3, 38.64], [-2.11, 3.6, 38.64], [-4.21, 5.08, 38.47], [-0.02, 6.82, 38.47], [-0.01, 4.46, 37.36], [-2.11, 5.95, 37.22], [-0.01, 8.93, 37.18], [1.04, 5.95, 37.2], [-1.06, 2.97, 37.2], [2.1, 7.44, 37.03], [-2.08, 3.82, 35.87], [-2.15, 8.08, 35.87], [-0.05, 6.59, 35.8], [-4.18, 5.31, 35.8], [-0.01, 8.93, 34.64], [2.1, 7.44, 34.49], [-0.01, 4.46, 34.45], [-3.17, 4.46, 34.47], [-1.06, 7.44, 34.47], [-2.11, 5.95, 34.3], [-2.08, 8.29, 33.14], [-2.15, 3.61, 33.14], [-4.26, 5.1, 33.07], [0.03, 6.8, 33.07], [-0.01, 4.46, 31.91], [-2.11, 5.95, 31.76], [-0.01, 8.93, 31.72], [1.04, 5.95, 31.74], [-1.06, 2.97, 31.74], [2.1, 7.44, 31.57], [-2.09, 3.87, 30.43], [-2.13, 8.03, 30.43], [-0.03, 6.56, 30.26], [-4.2, 5.34, 30.26], [-0.01, 8.93, 29.22], [2.09, 7.43, 29.05], [-0.02, 4.46, 29.0], [-3.17, 4.45, 28.95], [-1.05, 7.45, 28.95], [-2.11, 5.95, 28.73], [-2.07, 8.38, 27.77], [-2.16, 3.53, 27.77], [-4.22, 5.02, 27.34], [-0.0, 6.88, 27.34], [-0.03, 4.42, 26.45], [-2.11, 5.95, 26.14], [-0.01, 8.93, 25.93], [-3.04, 8.89, 26.38], [-1.19, 3.01, 26.38], [-2.19, 10.47, 25.91], [-2.14, 3.77, 25.05], [-2.08, 8.12, 25.06]], "largest_force_eV_per_A": 0.054}, "notes_on_the_results": {"warnings": ["In the slab of LaAlO₃, the elements' potentials have shifted from the bulk's by amounts that differ by 0.37 eV, and their mean places its edges.", "LaAlO₃'s bare levels, and so the dipole, are those of its partly filled plane, and may be far from a real surface's. So may the line-up, where the crystals hardly bond."]}, "run_times": ["structure search with the learned potential PET-MAD and D3 (221 atoms): 690 s on 16 vCPUs (AMD EPYC).", "r²SCAN+rVV10 potentials and edges of a bulk crystal in our DFT code, 2 runs (3 to 10 atoms): 9 s each on 16 vCPUs (AMD EPYC, Intel Xeon).", "HSE06 band edges of a bulk crystal in our DFT code, 2 runs (3 to 10 atoms): 5 to 6 s each on 16 vCPUs (AMD EPYC).", "r²SCAN+rVV10 relaxation of a slab in our DFT code, 7 runs (81 to 221 atoms): 33 to 917 s each on 16 vCPUs (Intel Xeon).", "r²SCAN+rVV10 single point of a slab in our DFT code, 7 runs (81 to 221 atoms): 52 to 399 s each on 16 vCPUs (Intel Xeon)."]}